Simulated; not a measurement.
{"series": "Diffusion of Rh along grain boundaries of Mo (bcc)", "what_changes": "the boundary", "about": "These values are gathered from the members' own records, and the series may have further members that aren't given here. A pair of members is compared in the methods that have both. The methods disagree on it if two put it in opposite orders, each by more than any stated margin, and it's otherwise too close to tell if one is within that margin. Signs are counted likewise. A percentage is null where the mean size is within the margin. Agreement between methods doesn't show that they're right.", "quantities": [{"quantity": "activation energy in the easiest direction, in eV", "methods_and_checks": ["r²SCAN forms and saddles in the DFT code, from a learned potential's search, with the other methods as single points on those structures, scaled to their own lattices. They're at 0 K, with one defect in a small periodic cell. Each activation energy counts from the lowest state in its own cell, so a boundary that binds the mover can have a higher one than the crystal and still carry more. H, B, C, N and O were made to travel only as interstitials. This sort missed its lab check, of activation energies in metals. Differences between guests in one metal were off by 0.41 eV, or 148% of their measured size. Differences between metals' self-diffusion were off by 0.50 eV, or 54% of their measured size. Most guests' measurements are of the triple product, which includes segregation, and were compared with the route's top over the guest in the perfect crystal. The median of three of our higher-energy boundaries stood for a polycrystal. Each was taken in its easiest direction, though a real polycrystal needs the harder ones too."], "members": [{"member": "Σ3 (112)[1-10] symmetric tilt boundary", "r²SCAN": 3.88, "PBEsol": 3.78, "RPBE": 3.52}, {"member": "Σ5 (310)[001] symmetric tilt boundary", "r²SCAN": 2.37, "PBEsol": 2.29, "RPBE": 2.16}, {"member": "Σ3 (111)[1-10] symmetric tilt boundary", "r²SCAN": 1.92, "PBEsol": 2.02, "RPBE": 1.79}, {"member": "Σ9 (114)[1-10] symmetric tilt boundary", "r²SCAN": 2.1, "PBEsol": 2.09, "RPBE": 1.95}, {"member": "Σ5 (210)[001] symmetric tilt boundary", "note": "For Rh in place of Mo, with one Mo vacancy, at the boundary: in this narrow cell it can travel through its periodic image, by a closed row of displaced atoms or by leaving a part of itself behind, which is no lone defect's route. Such forms, and the hops whose proposed paths do so, were set aside. For Rh as an interstitial, or on a site beside an interstitial Mo atom, at the boundary: in this narrow cell it can travel through its periodic image, by a closed row of displaced atoms or by leaving a part of itself behind, which is no lone defect's route. Such forms, and the hops whose proposed paths do so, were set aside. ", "r²SCAN": 1.77, "PBEsol": 1.87, "RPBE": 1.69}], "agreement": {"margin": 0.05, "all methods": {"on_each_member's_sign": {"agree": 5, "disagree": 0}, "on_each_pair's_order": {"agree": 10, "disagree": 0}}, "PBEsol against r²SCAN": {"on_each_member's_sign": {"agree": 5, "disagree": 0}, "on_each_pair's_order": {"agree": 10, "disagree": 0}, "mean_difference": 0.002, "mean_absolute_difference_as_percent_of_the_mean_size": 3.2, "mean_absolute_difference_in_changes_between_members_as_percent_of_their_mean_size": 12.4}, "RPBE against r²SCAN": {"on_each_member's_sign": {"agree": 5, "disagree": 0}, "on_each_pair's_order": {"agree": 10, "disagree": 0}, "mean_difference": -0.186, "mean_absolute_difference_as_percent_of_the_mean_size": 7.7, "mean_absolute_difference_in_changes_between_members_as_percent_of_their_mean_size": 13.7}}}, {"quantity": "segregation energy of the lowest state, in eV (negative where it's bound)", "methods_and_checks": ["r²SCAN forms and saddles in the DFT code, from a learned potential's search, with the other methods as single points on those structures, scaled to their own lattices. They're at 0 K, with one defect in a small periodic cell. Each activation energy counts from the lowest state in its own cell, so a boundary that binds the mover can have a higher one than the crystal and still carry more. H, B, C, N and O were made to travel only as interstitials. This sort missed its lab check, of activation energies in metals. Differences between guests in one metal were off by 0.41 eV, or 148% of their measured size. Differences between metals' self-diffusion were off by 0.50 eV, or 54% of their measured size. Most guests' measurements are of the triple product, which includes segregation, and were compared with the route's top over the guest in the perfect crystal. The median of three of our higher-energy boundaries stood for a polycrystal. Each was taken in its easiest direction, though a real polycrystal needs the harder ones too."], "members": [{"member": "Σ3 (112)[1-10] symmetric tilt boundary", "r²SCAN": -0.55, "PBEsol": -0.53, "RPBE": -0.51}, {"member": "Σ5 (310)[001] symmetric tilt boundary", "r²SCAN": -0.86, "PBEsol": -0.83, "RPBE": -0.8}, {"member": "Σ3 (111)[1-10] symmetric tilt boundary", "r²SCAN": -1.38, "PBEsol": -1.3, "RPBE": -1.24}, {"member": "Σ9 (114)[1-10] symmetric tilt boundary", "r²SCAN": -1.34, "PBEsol": -1.28, "RPBE": -1.19}, {"member": "Σ5 (210)[001] symmetric tilt boundary", "note": "For Rh in place of Mo, with one Mo vacancy, at the boundary: in this narrow cell it can travel through its periodic image, by a closed row of displaced atoms or by leaving a part of itself behind, which is no lone defect's route. Such forms, and the hops whose proposed paths do so, were set aside. For Rh as an interstitial, or on a site beside an interstitial Mo atom, at the boundary: in this narrow cell it can travel through its periodic image, by a closed row of displaced atoms or by leaving a part of itself behind, which is no lone defect's route. Such forms, and the hops whose proposed paths do so, were set aside. ", "r²SCAN": -1.18, "PBEsol": -1.12, "RPBE": -1.09}], "agreement": {"margin": 0.05, "all methods": {"on_each_member's_sign": {"agree": 5, "disagree": 0}, "on_each_pair's_order": {"agree": 9, "disagree": 0, "too_close_to_tell": 1}}, "PBEsol against r²SCAN": {"on_each_member's_sign": {"agree": 5, "disagree": 0}, "on_each_pair's_order": {"agree": 9, "disagree": 0, "too_close_to_tell": 1}, "mean_difference": 0.05, "mean_absolute_difference_as_percent_of_the_mean_size": 4.7, "mean_absolute_difference_in_changes_between_members_as_percent_of_their_mean_size": 7.0}, "RPBE against r²SCAN": {"on_each_member's_sign": {"agree": 5, "disagree": 0}, "on_each_pair's_order": {"agree": 9, "disagree": 0, "too_close_to_tell": 1}, "mean_difference": 0.096, "mean_absolute_difference_as_percent_of_the_mean_size": 9.0, "mean_absolute_difference_in_changes_between_members_as_percent_of_their_mean_size": 14.0}}}, {"quantity": "activation energy in the easiest direction less the perfect crystal's, in eV", "methods_and_checks": ["r²SCAN forms and saddles in the DFT code, from a learned potential's search, with the other methods as single points on those structures, scaled to their own lattices. They're at 0 K, with one defect in a small periodic cell. Each activation energy counts from the lowest state in its own cell, so a boundary that binds the mover can have a higher one than the crystal and still carry more. H, B, C, N and O were made to travel only as interstitials. This sort missed its lab check, of activation energies in metals. Differences between guests in one metal were off by 0.41 eV, or 148% of their measured size. Differences between metals' self-diffusion were off by 0.50 eV, or 54% of their measured size. Most guests' measurements are of the triple product, which includes segregation, and were compared with the route's top over the guest in the perfect crystal. The median of three of our higher-energy boundaries stood for a polycrystal. Each was taken in its easiest direction, though a real polycrystal needs the harder ones too."], "members": [{"member": "Σ3 (112)[1-10] symmetric tilt boundary", "r²SCAN": 0.01, "PBEsol": 0.08, "RPBE": 0.06}, {"member": "Σ5 (310)[001] symmetric tilt boundary", "r²SCAN": -1.51, "PBEsol": -1.42, "RPBE": -1.3}, {"member": "Σ3 (111)[1-10] symmetric tilt boundary", "r²SCAN": -1.96, "PBEsol": -1.68, "RPBE": -1.67}, {"member": "Σ9 (114)[1-10] symmetric tilt boundary", "r²SCAN": -1.78, "PBEsol": -1.61, "RPBE": -1.51}, {"member": "Σ5 (210)[001] symmetric tilt boundary", "note": "For Rh in place of Mo, with one Mo vacancy, at the boundary: in this narrow cell it can travel through its periodic image, by a closed row of displaced atoms or by leaving a part of itself behind, which is no lone defect's route. Such forms, and the hops whose proposed paths do so, were set aside. For Rh as an interstitial, or on a site beside an interstitial Mo atom, at the boundary: in this narrow cell it can travel through its periodic image, by a closed row of displaced atoms or by leaving a part of itself behind, which is no lone defect's route. Such forms, and the hops whose proposed paths do so, were set aside. ", "r²SCAN": -2.11, "PBEsol": -1.83, "RPBE": -1.76}], "agreement": {"margin": 0.05, "all methods": {"on_each_member's_sign": {"agree": 4, "disagree": 0, "too_close_to_tell": 1}, "on_each_pair's_order": {"agree": 10, "disagree": 0}}, "PBEsol against r²SCAN": {"on_each_member's_sign": {"agree": 4, "disagree": 0, "too_close_to_tell": 1}, "on_each_pair's_order": {"agree": 10, "disagree": 0}, "mean_difference": 0.178, "mean_absolute_difference_as_percent_of_the_mean_size": 12.1, "mean_absolute_difference_in_changes_between_members_as_percent_of_their_mean_size": 13.0}, "RPBE against r²SCAN": {"on_each_member's_sign": {"agree": 4, "disagree": 0, "too_close_to_tell": 1}, "on_each_pair's_order": {"agree": 10, "disagree": 0}, "mean_difference": 0.234, "mean_absolute_difference_as_percent_of_the_mean_size": 15.9, "mean_absolute_difference_in_changes_between_members_as_percent_of_their_mean_size": 14.5}}}, {"quantity": "activation energy of that mover's dilute flux in the easiest direction less the perfect crystal's, in eV (with the segregation energy counted)", "methods_and_checks": ["r²SCAN forms and saddles in the DFT code, from a learned potential's search, with the other methods as single points on those structures, scaled to their own lattices. They're at 0 K, with one defect in a small periodic cell. Each activation energy counts from the lowest state in its own cell, so a boundary that binds the mover can have a higher one than the crystal and still carry more. H, B, C, N and O were made to travel only as interstitials. This sort missed its lab check, of activation energies in metals. Differences between guests in one metal were off by 0.41 eV, or 148% of their measured size. Differences between metals' self-diffusion were off by 0.50 eV, or 54% of their measured size. Most guests' measurements are of the triple product, which includes segregation, and were compared with the route's top over the guest in the perfect crystal. The median of three of our higher-energy boundaries stood for a polycrystal. Each was taken in its easiest direction, though a real polycrystal needs the harder ones too."], "members": [{"member": "Σ3 (112)[1-10] symmetric tilt boundary", "r²SCAN": -0.54, "PBEsol": -0.45, "RPBE": -0.45}, {"member": "Σ5 (310)[001] symmetric tilt boundary", "r²SCAN": -2.37, "PBEsol": -2.25, "RPBE": -2.1}, {"member": "Σ3 (111)[1-10] symmetric tilt boundary", "r²SCAN": -3.34, "PBEsol": -2.98, "RPBE": -2.9}, {"member": "Σ9 (114)[1-10] symmetric tilt boundary", "r²SCAN": -3.12, "PBEsol": -2.89, "RPBE": -2.7}, {"member": "Σ5 (210)[001] symmetric tilt boundary", "note": "For Rh in place of Mo, with one Mo vacancy, at the boundary: in this narrow cell it can travel through its periodic image, by a closed row of displaced atoms or by leaving a part of itself behind, which is no lone defect's route. Such forms, and the hops whose proposed paths do so, were set aside. For Rh as an interstitial, or on a site beside an interstitial Mo atom, at the boundary: in this narrow cell it can travel through its periodic image, by a closed row of displaced atoms or by leaving a part of itself behind, which is no lone defect's route. Such forms, and the hops whose proposed paths do so, were set aside. ", "r²SCAN": -3.29, "PBEsol": -2.96, "RPBE": -2.86}], "agreement": {"margin": 0.05, "all methods": {"on_each_member's_sign": {"agree": 5, "disagree": 0}, "on_each_pair's_order": {"agree": 9, "disagree": 0, "too_close_to_tell": 1}}, "PBEsol against r²SCAN": {"on_each_member's_sign": {"agree": 5, "disagree": 0}, "on_each_pair's_order": {"agree": 9, "disagree": 0, "too_close_to_tell": 1}, "mean_difference": 0.226, "mean_absolute_difference_as_percent_of_the_mean_size": 8.9, "mean_absolute_difference_in_changes_between_members_as_percent_of_their_mean_size": 11.5}, "RPBE against r²SCAN": {"on_each_member's_sign": {"agree": 5, "disagree": 0}, "on_each_pair's_order": {"agree": 9, "disagree": 0, "too_close_to_tell": 1}, "mean_difference": 0.33, "mean_absolute_difference_as_percent_of_the_mean_size": 13.0, "mean_absolute_difference_in_changes_between_members_as_percent_of_their_mean_size": 13.2}}}]}